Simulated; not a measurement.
{"title": "Co dissolved in IrAl", "series": ["Co in intermetallic compounds, on a host atom's site", "Guests in IrAl, on the Al site", "Guests in IrAl, on the Ir site"], "method": "Plane-wave PAW DFT in our DFT code, in a neutral periodic cell of the ideal crystal, of fixed size, at 0 K, with no zero-point energy or spin–orbit coupling. The learned potential PET-OMat-S 1.0 proposed starting structures, and gives none of the values. r²SCAN relaxed them with quicker settings: a 2×2×2 k-mesh, a smearing of 0.2 eV, coarser grids, larger cores for a host's late metals, and plane waves that fade out around 390 eV. r²SCAN's energies are single points at those structures, on a 5×5×5 mesh (interpolated from a coarser one) with that cutoff at 570 eV and a search for lower electronic and magnetic states, and are extrapolated from a smearing of 0.1 eV to none. PBEsol, RPBE and optB86b-vdW gave single points on the coarse mesh, with spin only where r²SCAN has moments and with those structures stretched to each one's own lattice, and take r²SCAN's correction for the mesh.", "definitions": "A solution energy is that of putting one guest atom in the crystal, and is positive where that costs energy. The guest comes from hexagonal close-packed Co, whose atoms' moments, in μB, are 1.8 in r²SCAN, 1.6 in PBEsol, 1.6 in RPBE and 1.6 in optB86b-vdW. A removed host atom joins its own pure element (face-centred cubic Ir; face-centred cubic Al), so energies for different sites aren't for one equilibrium. A relaxation volume is by how much the defect would swell a free crystal, from the cell's pressure. The strain energy is roughly what that swelling would take off the solution energy, and hasn't been taken off.", "known_errors": "These solution energies haven't been checked against measurements. In tests, a final mesh 1.6 times as dense moved 9 solution energies by 0.03 eV on average (0.9% of their size, and 0.06 eV at most). Cells of twice the size moved 15 solution energies by 0.05 eV on average (1.4% of their size, and 0.19 eV at most). VASP in our DFT code's place moved 9 solution energies by 0.01 eV on average (0.3% of their size, and 0.03 eV at most).", "doubts": ["Some of these results are doubtful; see the notes after them."], "host": {"name": "IrAl", "structure": "CsCl type", "space_group": "Pm-3m (221)", "r²SCAN lattice constants, Å": [2.994, 2.994, 2.994], "r²SCAN bulk modulus, GPa": 250, "supercell": "108 sites, at least 12.7 Å from their images", "formation energy, eV per atom": {"r²SCAN": -1.04, "PBEsol": -0.93, "RPBE": -0.92, "optB86b-vdW": -0.93}, "r²SCAN mean Bader charges, e": {"Ir": -2.33, "Al": 2.33}}, "sites": {"on the Ir site": {"solution energy, eV": {"against pure Ir": {"r²SCAN": 0.4, "PBEsol": 0.49, "RPBE": 0.48, "optB86b-vdW": 0.49}}, "agreement": "r²SCAN, PBEsol, RPBE and optB86b-vdW put it from 0.40 to 0.49 eV, a spread of 22% of r²SCAN's value.", "in r²SCAN": {"guest's nearest atoms' distances, Å": {"Al": [2.52, 2.52, 2.52, 2.53, 2.53, 2.53, 2.53, 2.53], "Ir": [3.01, 3.01, 3.01, 3.01, 3.01, 3.01]}, "guest's Bader charge, e": -0.97, "guest's Bader volume, Å³": 15.1, "guest's moment, μB": 1.43, "relaxation volume, Å³": -2.9, "those distances in the perfect crystal, Å": {"Al": [2.59, 2.59, 2.59, 2.59, 2.59, 2.59, 2.59, 2.59], "Ir": [2.99, 2.99, 2.99, 2.99, 2.99, 2.99]}, "guest's distance from the site, Å": 0.0, "largest move of a host atom, Å": 0.07, "strain energy of the fixed cell, eV": 0.0, "atoms around the guest (x y z from it, Å)": "Al -1.46 -1.46 -1.46; Al -1.46 1.46 -1.46; Al -1.46 -1.46 1.46; Al -1.46 1.46 1.46; Al 1.46 -1.46 -1.46; Al 1.46 -1.46 1.46; Al 1.46 1.46 -1.46; Al 1.46 1.46 1.46; Ir -3.01 0.00 0.00; Ir 0.00 0.00 -3.01; Ir 0.00 0.00 3.01; Ir 0.00 3.01 0.00; Ir 0.00 -3.01 0.00; Ir 3.01 0.00 0.00"}}, "on the Al site": {"solution energy, eV": {"against pure Al": {"r²SCAN": 1.69, "PBEsol": 2.04, "RPBE": 1.79, "optB86b-vdW": 1.89}}, "agreement": "r²SCAN, PBEsol, RPBE and optB86b-vdW put it from 1.69 to 2.04 eV, a spread of 21% of r²SCAN's value.", "in r²SCAN": {"guest's nearest atoms' distances, Å": {"Ir": [2.62, 2.62, 2.62, 2.62, 2.62, 2.62, 2.62, 2.62], "Al": [2.96, 2.96, 2.96, 2.96, 2.96, 2.96]}, "guest's Bader charge, e": 0.53, "guest's Bader volume, Å³": 9.7, "guest's moment, μB": 2.04, "relaxation volume, Å³": -1.2, "those distances in the perfect crystal, Å": {"Ir": [2.59, 2.59, 2.59, 2.59, 2.59, 2.59, 2.59, 2.59], "Al": [2.99, 2.99, 2.99, 2.99, 2.99, 2.99]}, "guest's distance from the site, Å": 0.0, "largest move of a host atom, Å": 0.04, "strain energy of the fixed cell, eV": 0.0, "atoms around the guest (x y z from it, Å)": "Ir -1.51 -1.51 1.51; Ir -1.51 -1.51 -1.51; Ir 1.51 -1.51 -1.51; Ir -1.51 1.51 1.51; Ir 1.51 -1.51 1.51; Ir -1.51 1.51 -1.51; Ir 1.51 1.51 -1.51; Ir 1.51 1.51 1.51; Al 0.00 -2.96 0.00; Al 0.00 0.00 2.96; Al 0.00 0.00 -2.96; Al -2.96 0.00 0.00; Al 2.96 0.00 0.00; Al 0.00 2.96 0.00"}}}, "notes_on_the_results": {"doubts": ["In r²SCAN this ideal crystal would gain by forming vacancies at any chemical potentials, so a real one probably differs from it, and nothing is given for an equilibrium.", "In r²SCAN the guest and a vacancy on the Ir sites still repel by 0.27 eV when 5.19 Å apart. If that comes from the cell's size, that site's solution, binding and activation energies are off by up to as much."]}, "run_times": ["r²SCAN relaxation of the perfect supercell, in our DFT code (108 atoms): 48 s on 16 vCPUs (AMD EPYC).", "r²SCAN single points at the full cutoff, on the fine mesh with a search for lower electronic states, and on the coarse mesh, in our DFT code, 3 runs (108 atoms): 36 to 42 s each on one H100.", "single points in PBEsol, RPBE, optB86b-vdW, in our DFT code, 3 runs (108 atoms): 11 to 34 s each on one H100.", "relaxations of a reference crystal or molecule in each functional, in our DFT code, 8 runs (1 to 2 atoms): 6 to 39 s each on 8 vCPUs (AMD EPYC).", "a search for single sites' forms with the learned potential PET-OMat-S 1.0, which only proposes structures, 2 runs (108 atoms): 27 to 84 s each on 4 vCPUs (AMD EPYC, Intel Xeon).", "r²SCAN relaxations of one site, in our DFT code, 2 runs (108 atoms): 311 to 473 s each on 8 vCPUs (AMD EPYC)."]}